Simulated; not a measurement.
{"material": "Fm-3m CsH(100) on R-3m BaTiF₆(11-20)", "family": "junctions of semiconductors and insulators", "design": {"substrate": "BaTiF6", "film": "CsH", "fit": 1}, "method": "One abrupt interface between two stoichiometric slabs in vacuum, at 0 K, with the film strained to the substrate. Indices are on the axes of each space group's standard setting. Each crystal was relaxed beforehand in r²SCAN+rVV10 in VASP. The learned potential PET-MAD ranked its faces and endings, and with D3 chose the arrangement, and but for magnetic metals and some other magnets set the film's thinning and inner displacements and each slab's far face, which DFT holds as they are. r²SCAN+rVV10 in our DFT code (PAW, 480 eV, dipole correction) relaxed up to 6 Å on each side of the interface, and the same atoms of each slab alone, for up to three pairs of endings. The values are those of the pair with the highest work of separation less the cost of its two cuts, which is the potential's less what the bare slabs gain in DFT. Band edges are those of the unstrained bulk crystals in HSE06, plus any spin–orbit shift from r²SCAN in VASP, lined up by the atoms' potentials in each slab's middle, and followed to the interface along any field there.", "check_against_measurements": {"summary": "The valence offsets were compared with published measurements on 103 pairs, whatever face was measured, and the conduction offsets on 40, many of them derived from measured gaps. They were 0.91 and 0.93 eV off (root mean square). Half of the valence offsets were within 0.38 eV, but 19 missed by over 1 eV, and the worst by 3.9 eV. Sorted afterwards, those with a face that is said to be made neutral by a partly filled plane, or with a warning of a field, did no better than predicting no change, and those with a gap of over 6 eV were about 1.2 eV off. The work and the dipole are unchecked. About a fifth of the library was added after this comparison: most of its magnets, ordered alloys and semimetals, every crystal of over 24 atoms, and those with Pr, Nd or a noble gas.", "properties": {"valence offset": {"bar": "missed, with a mean error in a change of 0.92 eV, against a bar of 0.35 and 1.76 for predicting no change", "least_change_taken_as_resolved": "0.95 eV"}, "conduction offset": {"bar": "missed, with a mean error in a change of 0.70 eV, against a bar of 0.35 and 1.42 for predicting no change", "least_change_taken_as_resolved": "0.95 eV"}}}, "known_limit": "Our DFT code often warns that a k-mesh, which is shifted off Γ, lacks the crystal's symmetry. For 107 bulk crystals with that warning, the HSE06 gaps were within 0.1 eV of VASP's. Its effect on the slabs is untested.", "warnings": ["Nothing tests how far the two crystals would react in time, or whether this interface could be grown. Other faces, endings or oxygen contents can give very different values."], "caution": "Some of these results are doubtful; see the notes after them.", "substrate": {"formula": "BaTiF6", "space_group": "R-3m", "lattice_lengths_A": [7.346, 7.346, 7.177], "face": "(11-20)", "cells_in_the_ending": 1, "outer_planes_before_relaxing": "F₂, BaTiF₂ at 1.3 Å, F₂ at 2.6 Å", "on_the_relaxed_bare_face": "each element's outermost atom lies at a depth of 0.0 Å for F, 1.2 Å for Ti and 1.4 Å for Ba", "hse06_gap_eV": 6.64, "r2scan_rvv10_gap_without_spin_orbit_coupling_eV": 4.98, "spin_orbit_coupling_included": true, "bare_ionisation_energy_eV": 10.69, "bare_electron_affinity_eV": 4.05}, "film": {"formula": "CsH", "space_group": "Fm-3m", "lattice_lengths_A": [6.315, 6.315, 6.315], "face": "(100)", "cells_in_the_ending": 1, "outer_planes_before_relaxing": "CsH, CsH at 3.2 Å", "on_the_relaxed_bare_face": "each element's outermost atom lies at a depth of 0.0 Å for Cs and 0.1 Å for H", "note": "The lattice lengths are the unstrained crystal's, and the bare levels the strained film's.", "hse06_gap_eV": 3.22, "r2scan_rvv10_gap_without_spin_orbit_coupling_eV": 2.56, "spin_orbit_coupling_included": true, "bare_ionisation_energy_eV": 3.65, "bare_electron_affinity_eV": 0.43}, "fit": "6 cells of CsH(100) on 4 of BaTiF₆(11-20), with [01-1] along [2-201], in 121.7 Å² and 232 atoms; the film is strained by +3.9% and −2.0% in the plane and +0.2% along its normal", "values": {"valence_offset_eV": 5.8, "conduction_offset_eV": 2.39, "work_of_separation_J_per_m2": 0.2, "shortest_distance_across_A": 2.99, "interface_dipole_eV": -1.24, "alignment": "staggered (type II), with the lower conduction edge in BaTiF₆ and the higher valence edge in CsH"}, "standard_errors": {}, "definitions": {"valence_offset_eV": "The film's valence edge less the substrate's.", "conduction_offset_eV": "The film's conduction edge less the substrate's.", "work_of_separation_J_per_m2": "The energy to part the interface into two relaxed slabs, with the film still strained.", "shortest_distance_across_A": "The shortest distance between an atom of the substrate and one of the film.", "interface_dipole_eV": "How far joining raises the film's levels against the substrate's, from where a common vacuum level puts them."}, "search": ["the learned potential PET-MAD, with D3's dispersion, relaxed 32 placings, and has a work of separation of 0.50 J/m² for this one", "BaTiF₆ ends, before relaxing and in one cell of its face, in F₂, BaTiF₂ at 1.3 Å, F₂ at 2.6 Å", "CsH ends, before relaxing and in one cell of its face, in CsH, CsH at 3.2 Å"], "other_endings": [], "bonding": "shortest distance across 2.99 Å (Cs–F, the film's atom first); contacts within 1.17 times their covalent radii and 0.7 Å of both atoms' shortest: Cs–F 6.6 per nm² at 2.99–3.37 Å", "structure": {"cell_A": [[-6.213, 6.251, 0.0], [-7.051, -12.502, 0.0], [0.0, 0.0, 50.4]], "symbols": "F F Ba Ti F F F F F F Ba Ti F F F F F F Ba Ti F F F F F F Ba Ti F F F F F F Ba Ti F F F F F F Ba Ti F F F F F F Ba Ti F F F F F F Ba Ti F F F F F F Ba Ti F F F F F F Ba Ti F F F F F F Ba Ti F F F F F F Ba Ti F F F F F F Ba Ti F F F F F F Ba Ti F F F F F F Ba Ti F F F F F F Ba Ti F F F F F F Ba Ti F F F F F F Ba Ti F F F F F F Ba Ti F F F F F F Ba Ti F F F F Cs H Cs H Cs H Cs H Cs H Cs H Cs H Cs H Cs H Cs H Cs H Cs H Cs H Cs H Cs H Cs H Cs H Cs H Cs H Cs H Cs H Cs H Cs H Cs H Cs H Cs H Cs H Cs H Cs H Cs H Cs H Cs H Cs H Cs H Cs H Cs H", "substrate_atoms": 160, "positions_from_the_learned_potential_A": [[-5.48, -2.34, 7.03], [-7.79, -3.91, 7.04], [-9.74, 0.0, 8.44], [-6.63, -3.13, 8.22], [-5.77, -4.81, 8.23], [-7.5, -1.44, 8.24], [-7.78, -3.76, 9.6], [-5.48, -2.49, 9.6], [-4.77, -5.63, 10.74], [-8.5, -0.62, 10.74], [-9.07, -3.13, 12.03], [-7.3, -0.0, 12.03], [-6.56, -1.72, 12.03], [-6.71, -4.53, 12.03], [-8.51, -0.62, 13.32], [-4.75, -5.63, 13.32], [-5.43, -2.51, 14.41], [-7.84, -3.74, 14.41], [-9.74, -0.0, 15.7], [-6.63, -3.13, 15.7], [-5.89, -4.84, 15.7], [-7.38, -1.41, 15.7], [-7.84, -3.74, 17.0], [-5.43, -2.51, 17.0], [-4.75, -5.63, 18.08], [-8.51, -0.62, 18.08], [-9.07, -3.13, 19.33], [-7.3, 0.0, 19.33], [-6.54, -1.69, 19.41], [-6.74, -4.54, 19.4], [-8.49, -0.65, 20.66], [-4.8, -5.57, 20.67], [-5.5, -2.5, 21.89], [-7.79, -3.79, 21.93], [-8.39, -6.26, 22.86], [-6.64, -3.11, 23.24], [-5.77, -4.8, 23.34], [-7.53, -1.44, 23.27], [-7.75, -3.84, 24.54], [-5.47, -2.33, 24.45], [-6.82, 3.91, 7.03], [-2.92, -3.91, 7.04], [-4.87, 0.0, 8.44], [-7.97, 3.13, 8.22], [-7.11, 1.44, 8.23], [-2.63, -1.44, 8.24], [-2.91, -3.76, 9.6], [-6.82, 3.76, 9.6], [-6.11, 0.62, 10.74], [-3.63, -0.62, 10.74], [-4.2, -3.13, 12.03], [-2.43, -0.0, 12.03], [-1.69, -1.72, 12.03], [-8.05, 1.72, 12.03], [-3.64, -0.62, 13.32], [-6.1, 0.62, 13.32], [-6.77, 3.74, 14.41], [-2.97, -3.74, 14.41], [-4.87, -0.0, 15.7], [-7.98, 3.13, 15.7], [-7.23, 1.41, 15.7], [-2.51, -1.41, 15.7], [-2.97, -3.74, 17.0], [-6.77, 3.74, 17.0], [-6.1, 0.62, 18.08], [-3.64, -0.62, 18.08], [-4.2, -3.12, 19.33], [-2.43, -0.0, 19.34], [-1.66, -1.7, 19.41], [-8.08, 1.7, 19.41], [-3.61, -0.66, 20.67], [-6.13, 0.65, 20.67], [-6.83, 3.77, 21.96], [-2.93, -3.73, 21.92], [-3.55, -6.23, 22.83], [-1.78, -3.14, 23.28], [-7.12, 1.44, 23.3], [-2.64, -1.44, 23.36], [-2.95, -3.92, 24.5], [-6.87, 3.84, 24.57], [-9.01, -8.59, 7.03], [-4.26, 2.34, 7.04], [-13.26, -6.25, 8.44], [-10.16, -9.38, 8.22], [-2.24, 1.44, 8.23], [-11.02, -7.69, 8.24], [-4.25, 2.49, 9.6], [-9.0, -8.74, 9.6], [-1.24, 0.62, 10.74], [-12.03, -6.87, 10.74], [-5.54, 3.13, 12.03], [-10.83, -6.25, 12.03], [-10.08, -7.97, 12.03], [-3.18, 1.72, 12.03], [-12.04, -6.87, 13.32], [-1.23, 0.62, 13.32], [-8.95, -8.76, 14.41], [-4.31, 2.51, 14.41], [-13.26, -6.25, 15.7], [-10.16, -9.38, 15.7], [-2.36, 1.41, 15.7], [-10.9, -7.66, 15.7], [-4.31, 2.51, 17.0], [-8.95, -8.76, 17.0], [-1.23, 0.62, 18.08], [-12.04, -6.87, 18.08], [-5.54, 3.13, 19.34], [-10.83, -6.25, 19.34], [-10.06, -7.94, 19.41], [-3.2, 1.69, 19.42], [-12.02, -6.9, 20.67], [-1.25, 0.63, 20.68], [-8.99, -8.76, 21.91], [-4.24, 2.47, 21.91], [-4.88, -0.01, 22.87], [-3.09, 3.1, 23.25], [-2.19, 1.44, 23.28], [-11.03, -7.73, 23.26], [-4.23, 2.29, 24.48], [-9.02, -8.57, 24.49], [-10.35, -2.34, 7.03], [-6.44, -10.16, 7.04], [-8.39, -6.25, 8.44], [-11.5, -3.13, 8.22], [-10.64, -4.81, 8.23], [-6.15, -7.69, 8.24], [-6.43, -10.01, 9.6], [-10.35, -2.49, 9.6], [-9.63, -5.63, 10.74], [-7.16, -6.87, 10.74], [-7.72, -9.38, 12.03], [-5.96, -6.25, 12.03], [-5.21, -7.97, 12.03], [-11.58, -4.53, 12.03], [-7.17, -6.87, 13.32], [-9.62, -5.63, 13.32], [-10.3, -2.51, 14.41], [-6.49, -9.99, 14.41], [-8.4, -6.25, 15.7], [-11.5, -3.13, 15.7], [-10.76, -4.84, 15.7], [-6.03, -7.66, 15.7], [-6.49, -9.99, 17.0], [-10.3, -2.51, 17.0], [-9.62, -5.63, 18.08], [-7.17, -6.87, 18.08], [-7.72, -9.38, 19.34], [-5.97, -6.24, 19.33], [-5.19, -7.93, 19.43], [-11.59, -4.55, 19.4], [-7.16, -6.89, 20.66], [-9.65, -5.6, 20.67], [-10.29, -2.51, 21.88], [-6.4, -10.02, 21.86], [-13.23, -6.26, 22.9], [-11.48, -3.12, 23.21], [-10.61, -4.8, 23.27], [-6.13, -7.69, 23.16], [-6.44, -10.13, 24.42], [-10.37, -2.31, 24.46], [-5.94, -7.5, 43.37], [-5.81, -4.38, 43.3], [-8.9, -1.24, 40.21], [-5.95, -7.5, 40.23], [-5.94, -7.5, 37.04], [-8.91, -1.25, 37.04], [-8.91, -1.25, 33.88], [-5.94, -7.5, 33.88], [-5.86, -7.45, 30.49], [-8.88, -1.3, 30.83], [-8.86, -1.44, 26.99], [-6.06, -7.26, 27.54], [-9.05, -4.37, 43.37], [-8.91, -1.25, 43.3], [-5.79, -4.36, 40.21], [-9.06, -4.37, 40.23], [-9.05, -4.37, 37.04], [-5.8, -4.37, 37.04], [-5.8, -4.37, 33.88], [-9.05, -4.37, 33.88], [-8.96, -4.41, 30.61], [-5.79, -4.33, 30.89], [-5.66, -4.31, 26.86], [-9.34, -4.43, 27.76], [-2.28, 1.88, 43.37], [-9.19, -7.5, 43.3], [-6.07, -10.61, 40.21], [-2.29, 1.88, 40.23], [-2.28, 1.88, 37.04], [-6.08, -10.62, 37.04], [-6.08, -10.62, 33.88], [-2.28, 1.88, 33.88], [-2.3, 1.8, 30.62], [-6.09, -10.59, 30.82], [-6.21, -10.45, 27.36], [-2.56, 1.78, 27.74], [-5.38, 5.0, 43.37], [-6.09, -10.63, 43.3], [-9.18, -7.49, 40.21], [-5.39, 5.0, 40.23], [-5.38, 5.01, 37.04], [-9.19, -7.5, 37.04], [-9.19, -7.5, 33.88], [-5.38, 5.01, 33.88], [-5.41, 5.03, 30.5], [-9.19, -7.56, 30.78], [-9.29, -7.52, 27.36], [-5.56, 5.25, 27.52], [-5.66, -1.25, 43.37], [-5.53, 1.87, 43.3], [-2.4, -1.24, 40.21], [-5.67, -1.25, 40.23], [-5.66, -1.25, 37.04], [-2.42, -1.25, 37.04], [-2.42, -1.25, 33.88], [-5.66, -1.25, 33.88], [-5.63, -1.19, 30.43], [-2.42, -1.29, 30.89], [-2.53, -1.25, 26.85], [-5.69, -1.08, 27.42], [-2.56, -4.37, 43.37], [-2.42, -1.25, 43.3], [-5.51, 1.89, 40.21], [-2.57, -4.37, 40.23], [-2.56, -4.37, 37.04], [-5.52, 1.88, 37.04], [-5.52, 1.88, 33.88], [-2.56, -4.37, 33.88], [-2.57, -4.4, 30.56], [-5.55, 1.92, 30.86], [-5.69, 2.08, 27.08], [-2.66, -4.56, 27.67]], "relaxed_positions_A": [[-5.48, -2.34, 7.03], [-7.79, -3.91, 7.04], [-9.74, 0.0, 8.44], [-6.63, -3.13, 8.22], [-5.77, -4.81, 8.23], [-7.5, -1.44, 8.24], [-7.78, -3.76, 9.6], [-5.48, -2.49, 9.6], [-4.77, -5.63, 10.74], [-8.5, -0.62, 10.74], [-9.07, -3.13, 12.03], [-7.3, 0.0, 12.03], [-6.56, -1.72, 12.03], [-6.71, -4.53, 12.03], [-8.51, -0.62, 13.32], [-4.75, -5.63, 13.32], [-5.43, -2.51, 14.41], [-7.84, -3.74, 14.41], [-9.74, 0.0, 15.7], [-6.63, -3.13, 15.7], [-5.89, -4.84, 15.7], [-7.38, -1.41, 15.7], [-7.84, -3.74, 17.0], [-5.43, -2.51, 17.0], [-4.75, -5.63, 18.08], [-8.51, -0.62, 18.08], [-9.07, -3.13, 19.42], [-7.3, 0.0, 19.35], [-6.54, -1.71, 19.39], [-6.72, -4.54, 19.39], [-8.49, -0.64, 20.68], [-4.77, -5.6, 20.67], [-5.5, -2.48, 21.83], [-7.8, -3.77, 21.87], [-8.38, -6.24, 22.93], [-6.63, -3.11, 23.21], [-5.79, -4.82, 23.22], [-7.49, -1.43, 23.25], [-7.75, -3.87, 24.47], [-5.43, -2.38, 24.39], [-6.82, 3.91, 7.03], [-2.92, -3.91, 7.04], [-4.87, 0.0, 8.44], [-7.97, 3.13, 8.22], [-7.11, 1.44, 8.23], [-2.63, -1.44, 8.24], [-2.91, -3.76, 9.6], [-6.82, 3.76, 9.6], [-6.11, 0.62, 10.74], [-3.63, -0.62, 10.74], [-4.2, -3.13, 12.03], [-2.43, 0.0, 12.03], [-1.69, -1.72, 12.03], [-8.05, 1.72, 12.03], [-3.64, -0.62, 13.32], [-6.1, 0.62, 13.32], [-6.77, 3.74, 14.41], [-2.97, -3.74, 14.41], [-4.87, 0.0, 15.7], [-7.98, 3.13, 15.7], [-7.23, 1.41, 15.7], [-2.51, -1.41, 15.7], [-2.97, -3.74, 17.0], [-6.77, 3.74, 17.0], [-6.1, 0.62, 18.08], [-3.64, -0.62, 18.08], [-4.2, -3.12, 19.41], [-2.43, 0.0, 19.36], [-1.67, -1.71, 19.4], [-8.06, 1.71, 19.39], [-3.63, -0.64, 20.68], [-6.12, 0.65, 20.68], [-6.82, 3.77, 21.93], [-2.91, -3.74, 21.84], [-3.54, -6.24, 22.91], [-1.8, -3.14, 23.25], [-7.15, 1.43, 23.25], [-2.63, -1.43, 23.29], [-3.01, -3.91, 24.39], [-6.9, 3.83, 24.54], [-9.01, -8.59, 7.03], [-4.26, 2.34, 7.04], [-13.26, -6.25, 8.44], [-10.16, -9.38, 8.22], [-2.24, 1.44, 8.23], [-11.02, -7.69, 8.24], [-4.25, 2.49, 9.6], [-9.0, -8.74, 9.6], [-1.24, 0.62, 10.74], [-12.03, -6.87, 10.74], [-5.54, 3.13, 12.03], [-10.83, -6.25, 12.03], [-10.08, -7.97, 12.03], [-3.18, 1.72, 12.03], [-12.04, -6.87, 13.32], [-1.23, 0.62, 13.32], [-8.95, -8.76, 14.41], [-4.31, 2.51, 14.41], [-13.26, -6.25, 15.7], [-10.16, -9.38, 15.7], [-2.36, 1.41, 15.7], [-10.9, -7.66, 15.7], [-4.31, 2.51, 17.0], [-8.95, -8.76, 17.0], [-1.23, 0.62, 18.08], [-12.04, -6.87, 18.08], [-5.54, 3.13, 19.43], [-10.83, -6.25, 19.36], [-10.07, -7.96, 19.4], [-3.19, 1.71, 19.39], [-12.03, -6.89, 20.68], [-1.24, 0.64, 20.69], [-8.99, -8.74, 21.88], [-4.24, 2.48, 21.86], [-4.88, -0.0, 22.93], [-3.1, 3.12, 23.23], [-2.23, 1.44, 23.25], [-11.02, -7.7, 23.22], [-4.28, 2.33, 24.42], [-9.01, -8.57, 24.45], [-10.35, -2.34, 7.03], [-6.44, -10.16, 7.04], [-8.39, -6.25, 8.44], [-11.5, -3.13, 8.22], [-10.64, -4.81, 8.23], [-6.15, -7.69, 8.24], [-6.43, -10.01, 9.6], [-10.35, -2.49, 9.6], [-9.63, -5.63, 10.74], [-7.16, -6.87, 10.74], [-7.72, -9.38, 12.03], [-5.96, -6.25, 12.03], [-5.21, -7.97, 12.03], [-11.58, -4.53, 12.03], [-7.17, -6.87, 13.32], [-9.62, -5.63, 13.32], [-10.3, -2.51, 14.41], [-6.49, -9.99, 14.41], [-8.4, -6.25, 15.7], [-11.5, -3.13, 15.7], [-10.76, -4.84, 15.7], [-6.03, -7.66, 15.7], [-6.49, -9.99, 17.0], [-10.3, -2.51, 17.0], [-9.62, -5.63, 18.08], [-7.17, -6.87, 18.08], [-7.72, -9.38, 19.43], [-5.96, -6.25, 19.35], [-5.2, -7.95, 19.4], [-11.59, -4.54, 19.39], [-7.16, -6.88, 20.67], [-9.64, -5.61, 20.68], [-10.33, -2.49, 21.85], [-6.42, -10.03, 21.85], [-13.25, -6.26, 22.96], [-11.49, -3.12, 23.21], [-10.62, -4.8, 23.24], [-6.14, -7.69, 23.18], [-6.45, -10.15, 24.41], [-10.34, -2.32, 24.43], [-5.97, -7.49, 43.08], [-5.84, -4.36, 43.01], [-8.93, -1.22, 39.92], [-5.98, -7.48, 39.94], [-5.97, -7.48, 36.76], [-8.94, -1.23, 36.76], [-8.94, -1.23, 33.59], [-5.97, -7.48, 33.59], [-5.94, -7.42, 30.43], [-8.93, -1.29, 30.42], [-8.92, -1.44, 27.13], [-5.99, -7.33, 27.34], [-9.08, -4.36, 43.08], [-8.94, -1.24, 43.01], [-5.82, -4.35, 39.92], [-9.09, -4.36, 39.94], [-9.08, -4.36, 36.76], [-5.83, -4.36, 36.76], [-5.83, -4.36, 33.59], [-9.08, -4.36, 33.59], [-9.04, -4.4, 30.49], [-5.82, -4.31, 30.43], [-5.76, -4.24, 27.03], [-9.12, -4.5, 27.49], [-2.31, 1.89, 43.08], [-9.22, -7.49, 43.01], [-6.1, -10.6, 39.92], [-2.31, 1.89, 39.94], [-2.31, 1.89, 36.76], [-6.11, -10.61, 36.76], [-6.11, -10.61, 33.59], [-2.31, 1.89, 33.59], [-2.33, 1.83, 30.49], [-6.11, -10.57, 30.51], [-6.15, -10.45, 27.37], [-2.38, 1.79, 27.48], [-5.41, 5.02, 43.08], [-6.12, -10.62, 43.01], [-9.21, -7.47, 39.92], [-5.42, 5.02, 39.94], [-5.41, 5.02, 36.76], [-9.22, -7.48, 36.76], [-9.22, -7.48, 33.59], [-5.41, 5.02, 33.59], [-5.44, 5.05, 30.43], [-9.22, -7.54, 30.48], [-9.29, -7.58, 27.34], [-5.47, 5.22, 27.3], [-5.69, -1.23, 43.08], [-5.56, 1.89, 43.01], [-2.43, -1.22, 39.92], [-5.7, -1.23, 39.94], [-5.69, -1.23, 36.76], [-2.45, -1.23, 36.76], [-2.45, -1.23, 33.59], [-5.69, -1.23, 33.59], [-5.68, -1.19, 30.38], [-2.44, -1.29, 30.41], [-2.51, -1.33, 27.05], [-5.69, -1.05, 27.28], [-2.58, -4.36, 43.08], [-2.45, -1.24, 43.01], [-5.54, 1.9, 39.92], [-2.59, -4.36, 39.94], [-2.59, -4.36, 36.76], [-5.55, 1.89, 36.76], [-5.55, 1.89, 33.59], [-2.59, -4.36, 33.59], [-2.59, -4.41, 30.46], [-5.55, 1.95, 30.46], [-5.66, 2.09, 27.14], [-2.64, -4.52, 27.42]], "largest_force_eV_per_A": 0.043}, "notes_on_the_results": {"warnings": ["The slab of BaTiF₆ carries a field, by which its levels are put 0.19 eV lower at the interface than in its middle. The values are less sure for that."]}, "run_times": ["structure search with the learned potential PET-MAD and D3 (232 atoms): 612 s on 16 vCPUs (AMD EPYC).", "r²SCAN+rVV10 potentials and edges of a bulk crystal in our DFT code, 2 runs (2 to 8 atoms): 3 to 5 s each on 16 vCPUs (AMD EPYC).", "HSE06 band edges of a bulk crystal in our DFT code, 2 runs (2 to 8 atoms): 4 to 7 s each on 16 vCPUs (AMD EPYC).", "r²SCAN+rVV10 relaxation of a slab in our DFT code, 3 runs (72 to 232 atoms): 41 to 1,230 s each on 16 vCPUs (Intel Xeon).", "r²SCAN+rVV10 single point of a slab in our DFT code, 3 runs (72 to 232 atoms): 102 to 855 s each on 16 vCPUs (Intel Xeon)."]}